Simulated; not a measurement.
{"property": "capture of carriers at a defect's level", "host": "silicon", "formula": "Si", "space_group": "Fd-3m", "defect": "Sb on a site of Si next to Sb on a site of Si", "symbol": "Sb_Si–Sb_Si", "level": "(+1/0)", "method": "Every value is calculated by DFT, and not measured, in a plane-wave PAW program. The cell has 216 sites, on r²SCAN's lattice. Each charge's start came from a search of many sites, shapes and spins in r²SCAN and HSE06, on an earlier build. HSE06 relaxed those starts. To find two states that a downhill path joins, one charge's structure is then given the other charge and relaxed. There is no spin–orbit coupling, dispersion term, vibrational entropy or narrowing of the gap by vibrations.", "no_result_in_HSE06": "Sb_Si–Sb_Si(0) has a carrier that is spread over the cell. When the lowest Sb_Si–Sb_Si(+1) was given an electron, a carrier stayed spread over the cell as it relaxed. No two localised states with their level in the gap were obtained. So it has no curves, which doesn't show that the real defect lacks this level.", "run_times": ["HSE06 relaxation and search for lower electronic states in the DFT code, 3 runs (216 atoms): 37 to 48 s each on one H100."]}